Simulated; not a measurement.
{"series": "Pairs of Sn on a site of Si with a defect between the sites in silicon, at the charge +1", "what_changes": "the partner", "about": "These values are gathered from the members' own records, and the series may have further members that aren't given here. A pair of members is compared in the methods that have both. The methods disagree on it if two put it in opposite orders, each by more than any stated margin, and it's otherwise too close to tell if one is within that margin. Signs are counted likewise. A percentage is null where the mean size is within the margin. Agreement between methods doesn't show that they're right.", "quantities": [{"quantity": "the relaxation volume with the Fermi level tied to the conduction band's edge, in Å³", "methods_and_checks": ["Plane-wave PAW DFT, from supercells' stresses, with each method on its own lattice. Against measurements, and as a share of their mean size, HSE06 missed the volumes of 12 dopants in Si, Ge, GaAs and diamond by 20% on average, the pressure shifts of 16 levels in Si, Ge, GaAs and InP by 19%, and the traceless dipoles of 6 defects in Si and diamond by 26%, with every clear sign right. Most of those levels' shifts are largely the band's own. No other host was checked, and so no oxide or nitride."], "members": [{"member": "an interstitial C", "HSE06": 17.6, "DD-r²SCAN": 17.7, "r²SCAN": 17.8}, {"member": "an interstitial N", "HSE06": 14.3, "DD-r²SCAN": 14.4, "r²SCAN": 14.6}], "agreement": {"margin": 0.7, "all methods": {"on_each_member's_sign": {"agree": 2, "disagree": 0}, "on_each_pair's_order": {"agree": 1, "disagree": 0}}, "DD-r²SCAN against HSE06": {"on_each_member's_sign": {"agree": 2, "disagree": 0}, "on_each_pair's_order": {"agree": 1, "disagree": 0}, "mean_difference": 0.1, "mean_absolute_difference_as_percent_of_the_mean_size": 0.6, "mean_absolute_difference_in_changes_between_members_as_percent_of_their_mean_size": 0.0}, "r²SCAN against HSE06": {"on_each_member's_sign": {"agree": 2, "disagree": 0}, "on_each_pair's_order": {"agree": 1, "disagree": 0}, "mean_difference": 0.25, "mean_absolute_difference_as_percent_of_the_mean_size": 1.6, "mean_absolute_difference_in_changes_between_members_as_percent_of_their_mean_size": 3.0}}}]}